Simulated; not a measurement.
{"reaction": "InF3 + Si2Cl6 → In(SiCl3)F2 + SiCl3F", "what": "Silylation in the gas: F on In changes places with SiCl3 on the Si of Si2Cl6.", "about": "One reaction of two uncharged molecules in the gas. The first is a precursor for atomic layer or chemical vapour deposition, a fragment of one or the product of its earlier exchanges, and the other a co-reactant, etchant, by-product or radical that it may meet. Such reactions run where doses overlap, and are only analogues of those on a surface. The reaction was listed by rule, so the same pair may react faster in another way, and its molecules may never have been made. Each is taken as a monomer, though some, such as BH3 and many of Al's, dimerise. Formulas show which atoms are joined, and no multiple bonds.", "method": {"program": "PySCF 2.15.1, in Gaussian basis sets with density fitting. Elements beyond Kr have scalar-relativistic core potentials, and lighter ones no relativity.", "search": "The learned potential OrbMol-v2 searched each molecule's shapes, conformers and spins. It sought the path from random guesses with the bonds half made, and by drawing the free molecules together, and followed each saddle down on both sides. Isomers of one complex are taken to interconvert freely.", "structures": "The lowest few forms of each molecule and the lowest path's saddles were relaxed in ωB97X-D3(BJ), in def2-TZVP with def2-SVP on C and H. So were that path's intermediates, and the reactants' complex and the deepest one where the potential binds them by over 34 kJ/mol, in one whole spin. That functional also gave the harmonic vibrations (by finite differences), the dipoles, the Mayer bond orders and the Hirshfeld charges, whose free atoms are spherical, spin-restricted Hartree–Fock ones.", "energies": "Single points on those structures in def2-TZVPD, with no counterpoise correction. ωB97M-V is the main method, and each molecule has the spin that is lowest in it. Open shells are unrestricted, and so is a singlet saddle, pair's complex or molecule with a partly filled d shell, where ωB97X-D3(BJ) finds that lower. Those states were tested for stability only in that functional, from which the others start. The d⁰ molecules of Cr, Ru and Os were tested too, unless a doubt says otherwise, but are taken as open shells only where all four functionals prefer that by 8 kJ/mol or more, since exact exchange favours it. Other singlet molecules are restricted and untested. r²SCAN has no exact exchange, and usually puts barriers too low. Spin–orbit coupling is left out, but for the levels of free O, OH and halogen atoms, which are from separate first-order PBE0 runs in our DFT code.", "CCSD(T)": "On restricted Hartree–Fock orbitals with a frozen core, in def2-TZVPP, plus MP2's change on going to def2-QZVPP. It isn't extrapolated to a complete basis. Transition metals' outer s and p shells, and the d shells of Ga to Br and In to I, are correlated in these valence bases with no counterpoise correction, which overbinds their saddles and complexes (by up to 26 kJ/mol, or 39%, in a few tests in MP2).", "thermal_terms": "Ideal gases at 1 bar, of rigid rotors with unscaled harmonic vibrations, each in one conformer. The entropy of modes under about 100 cm⁻¹ is damped by Grimme's formula. All the methods share these terms.", "rates": "Transition-state theory from the free reactants over each saddle, with Eckart's tunnelling. That is in series with their meeting, as hard spheres 5 Å across, and with the products' parting, by detailed balance with such a meeting (or for a single product, with its falling apart at kT/h). They're forward rates, in the limit of high pressure, with any complex in a steady state. An error of 10 kJ/mol changes one eightfold at 300 °C. The shared entropies' error can be tenfold too, and isn't in the spread."}, "known_errors": ["Against measurements on small molecules, ωB97M-V missed three of our five marks. Its reaction enthalpies are off by 7 kJ/mol on average (8%) in 27 cases with no transition metal, which passed, and by 20 (24%) in 14 with one, which missed. Its 16 rates of abstraction are off threefold on average, which passed. Its 12 other rates are off twentyfold, and their changes between like cases by 106%, which missed. The worst are its only two of transition metals: Ti(NMe2)4 with NH3 is ten million times too slow, for no known reason, and Fe(CO)4 with H2, which changes spin, 20,000 times too fast. Its 20 activation energies are off by 7 kJ/mol (42%), which missed. In that order CCSD(T), which lacks that Ti case, is off by 6%, 16%, elevenfold, eightfold and 21%. Four more cases have no calculated rate. Nearly all the rates are of silanes and germanes, and none is of Mo, W, Ru, Rh or Ir, nor of an exchange between centres, a silylation, an addition to an oxo or a transfer of O.", "In 47 random cases with a rate, most of them small, a separate search from other random starts gave one over ten times higher in 1 (2%), by 300,000 times, and over ten times lower in 2.", "DFT refines only the potential's lowest saddle for a stage, unless that fails. "], "molecules": {"InF3": {"spin": "singlet", "reacting_bonds": ["In–F 1.92 Å, order 0.91"], "charges_e": ["In +0.99"], "dipole_D": 0.01, "symmetry_number": 6}, "Si2Cl6": {"spin": "singlet", "reacting_bonds": ["Si–Si 2.31 Å, order 0.90"], "charges_e": ["Si +0.24"], "dipole_D": 0.0, "symmetry_number": 6}, "In(SiCl3)F2": {"spin": "singlet", "reacting_bonds": ["In–Si 2.51 Å, order 0.89"], "charges_e": ["In +0.68"], "dipole_D": 3.48, "symmetry_number": 2}, "SiCl3F": {"spin": "singlet", "reacting_bonds": ["Si–F 1.58 Å, order 1.18"], "charges_e": ["Si +0.42"], "dipole_D": 0.54, "symmetry_number": 3}}, "reaction_enthalpy_at_298_K_kJ_mol": {"ωB97M-V": -148.4, "PW6B95-D3(BJ)": -145.6, "PBE0-D3(BJ)": -138.2, "r²SCAN-D4": -145.1, "CCSD(T)": -145.9, "range": "10.2 kJ/mol, 7% of their mean size", "signs": "agree"}, "of_which_zero_point_kJ_mol": 2.3, "reaction_entropy_at_298_K_J_mol_K": 16.6, "ωB97M-V_reaction_free_energy_at_1_bar_kJ_mol": {"100 °C": -154.7, "200 °C": -156.4, "300 °C": -158.2, "400 °C": -160.1}, "paths": [{"whole_spin": "singlet", "tries": 192, "path": "The lowest found. A lower one may exist.", "stages": [{"saddle_between": "the reactants' complex and the products' complex, by descents in DFT", "imaginary_mode_cm-1": "139i", "enthalpy_over_the_free_reactants_at_298_K_kJ_mol": {"ωB97M-V": 3.2, "PW6B95-D3(BJ)": 7.2, "PBE0-D3(BJ)": 15.9, "r²SCAN-D4": 11.3, "range": "12.7 kJ/mol, 135% of their mean size", "signs": "agree"}, "of_which_zero_point_kJ_mol": 0.2, "entropy_at_298_K_J_mol_K": -158.3, "parting": ["In–F 2.23 Å, order 0.23", "Si–Si 2.72 Å, order 0.56"], "forming": ["In–Si 3.71 Å, order 0.00", "Si–F 1.68 Å, order 0.82"], "other_bonds_between_the_two": ["In–Cl 2.36 Å, order 0.76"], "charge_on_the_first_reactants_atoms_e": -0.03, "structure_Å": "In 0.00 0.00 0.00; F 0.38 1.84 0.41; F -1.02 -0.55 1.91; F -1.35 -0.57 -1.24; Cl -1.50 -2.60 4.36; Si -1.59 -2.06 2.39; Cl -1.54 -3.45 0.90; Cl -3.56 -1.48 2.31; Si 1.09 -2.48 2.53; Cl 1.84 -1.46 0.24; Cl 2.38 -1.42 3.70; Cl 1.95 -4.30 2.25"}], "lowest_complexes_found": [{"what": "the products' complex", "enthalpy_over_the_free_reactants_at_298_K_kJ_mol": {"ωB97M-V": -185.3, "PW6B95-D3(BJ)": -182.0, "PBE0-D3(BJ)": -169.4, "r²SCAN-D4": -180.3, "range": "15.9 kJ/mol, 9% of their mean size", "signs": "agree"}, "entropy_at_298_K_J_mol_K": -151.3, "parting": ["In–F 2.45 Å, order 0.11", "Si–Si 4.56 Å, order 0.00"], "forming": ["In–Si 2.50 Å, order 0.89", "Si–F 1.62 Å, order 1.00"], "charge_on_the_first_reactants_atoms_e": -0.27}, {"what": "the reactants' complex", "enthalpy_over_the_free_reactants_at_298_K_kJ_mol": {"ωB97M-V": -56.6, "PW6B95-D3(BJ)": -57.4, "PBE0-D3(BJ)": -48.5, "r²SCAN-D4": -55.1, "range": "8.9 kJ/mol, 16% of their mean size", "signs": "agree"}, "entropy_at_298_K_J_mol_K": -155.7, "parting": ["In–F 1.97 Å, order 0.67", "Si–Si 2.33 Å, order 0.89"], "forming": ["In–Si 3.62 Å, order 0.00", "Si–F 2.76 Å, order 0.06"], "other_bonds_between_the_two": ["In–Cl 2.59 Å, order 0.35"], "charge_on_the_first_reactants_atoms_e": -0.22}]}], "rates": {"°C": [100, 200, 300, 400], "log10_rate_constant_cm3_per_molecule_and_s": {"ωB97M-V": [-15.3, -15.2, -15.1, -15.0], "PW6B95-D3(BJ)": [-15.9, -15.6, -15.4, -15.3], "PBE0-D3(BJ)": [-17.1, -16.6, -16.2, -16.0], "r²SCAN-D4": [-16.4, -16.1, -15.8, -15.6], "range": [1.8, 1.4, 1.1, 1.0]}, "ωB97M-V_log10_chance_per_collision": [-5.6, -5.6, -5.5, -5.5], "ωB97M-V_limited_at_300_°C_by": "a saddle", "ωB97M-V_tunnelling_factor_at_the_highest_saddle": [1.0, 1.0, 1.0, 1.0]}, "run_times": ["search over shapes, conformers and spins, with the learned potential OrbMol-v2, 4 runs (4 to 8 atoms): 20 to 26 s each on 4 vCPUs (AMD EPYC).", "ωB97X-D3(BJ) relaxations and vibrations, and single points in four functionals, in PySCF (4 atoms): 51 s on 4 vCPUs (AMD EPYC).", "ωB97X-D3(BJ) relaxations and vibrations, and single points in four functionals, in PySCF, 3 runs (5 to 8 atoms): 98 to 576 s each on 8 vCPUs (AMD EPYC).", "search for a reaction's path, with the learned potential OrbMol-v2, 2 runs (12 atoms): 169 to 572 s each on 16 vCPUs (AMD EPYC, Intel Xeon).", "ωB97X-D3(BJ) saddle search and vibrations, and single points in four functionals, in PySCF (12 atoms): 10,051 s on 32 vCPUs (AMD EPYC).", "ωB97X-D3(BJ) relaxation of a complex, its vibrations, and single points in four functionals, in PySCF, 2 runs (12 atoms): 1,357 to 1,551 s each on 32 vCPUs (AMD EPYC).", "CCSD(T) in a triple-zeta basis, and MP2 in that and a quadruple-zeta one, in PySCF (4 atoms): 72 s on 4 vCPUs (AMD EPYC).", "CCSD(T) in a triple-zeta basis, and MP2 in that and a quadruple-zeta one, in PySCF, 2 runs (7 to 8 atoms): 852 to 1,452 s each on 16 vCPUs (AMD EPYC).", "CCSD(T) in a triple-zeta basis, and MP2 in that and a quadruple-zeta one, in PySCF (5 atoms): 212 s on 8 vCPUs (AMD EPYC)."]}